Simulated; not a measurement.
{"formula": "CsRb2GeF7", "space_group": "P4/mbm", "property": "effective masses", "method": {"name": "r²SCAN without spin–orbit coupling or phonons, as the bare bands' conductivity masses, averaged over each edge's carriers at 300 K", "program": "The DFT code and BoltzTraP2 26.3.1", "known_error": "In our tests against HSE06 with spin–orbit coupling, r²SCAN's mean masses were 8% off for the electrons of 12 semiconductors and 13% off for the holes of nine, which were mostly too light."}, "notes": ["A carrier's mass is the harmonic mean over directions.", "The distance to the next band is the least at one k-point, among the states within 0.1 eV of the edge.", "Values are capped at 50 mₑ. A heavier mass is only rough, and the interpolation's noise can make it far too light.", "The remaining notes are on the crystal's structure and ground state.", "The gap of a halide in r²SCAN is typically 25 to 35% too narrow, by our tests."], "values": {"electron_mass_mₑ": 0.61, "electron_masses_by_direction_mₑ": {"in the ab plane": 0.6, "along c": 0.61}, "electron_density_of_states_mass_mₑ": 0.59, "effective_density_of_conduction_states_at_300_K_per_cm3": 1.2e+19, "conduction_bottom_at": "Γ", "distance_to_the_next_conduction_band_eV": 1.1, "hole_mass_mₑ": 2.3, "hole_masses_by_direction_mₑ": {"in the ab plane": "over 50", "along c": 0.75}, "hole_density_of_states_mass_mₑ": 11, "effective_density_of_valence_states_at_300_K_per_cm3": 9.1e+20, "valence_top_at": "Γ", "distance_to_the_next_valence_band_eV": 0.0}, "structure": {"cell": {"a": 8.144, "c": 5.929}, "sites": [["Cs", "2a", 0, 0, 0], ["Rb", "4h", 0.1924, 0.6924, 0.5], ["Ge", "2d", 0, 0.5, 0], ["F", "2b", 0, 0, 0.5], ["F", "4g", 0.1561, 0.6561, 0], ["F", "8k", 0.3904, 0.8904, 0.2183]], "relaxed_in": "r²SCAN", "starting_structure": "a guess, made by putting other elements into another crystal's structure, and relaxing or resizing it with learned potentials"}, "ground_state": {"method": "r²SCAN", "program": "dft", "energy_above_hull_meV_per_atom": 0, "magnetic_order": "none"}, "notes_on_the_results": {"notes": ["Holes, whose edge lies at Γ: 750 mₑ in the ab plane and 0.75 along c, with a harmonic mean of 2.26. Their density-of-states mass, with all bands and valleys, is 10.9 mₑ. At the edge's own wavevector, the next band lies 0.02 eV lower. Among the states within 0.1 eV of the edge, that vertical distance falls to zero."]}, "run_times": {"this_property": ["r²SCAN single point with band energies, 5 runs (22 atoms, 24 k-points): from 7 s (bands at 24 k-points) to 63 s (bands at 320 k-points) on 16 vCPUs (Intel Xeon), summing to 2.6 min.", "BoltzTraP2, band interpolation and Boltzmann transport (22 atoms, 7 bands, 359 irreducible k-points): 4 s on 4 vCPUs (AMD EPYC).", "Together these used 43 vCPU-minutes."]}}